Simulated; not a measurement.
{"formula": "Ga7Se10", "space_group": "R32", "property": "Bader charges", "method": {"name": "r²SCAN+rVV10, with Bader's analysis of the density", "program": "our DFT code", "known_error": "In our tests on over 100 crystals, our DFT code's and VASP's mean charges of an element differed by 0.01 e in the median, and by about 0.3 e at most, in perchlorates, where our DFT code's match a calculation with all the electrons."}, "notes": ["Sites are numbered by element in the order of the structure's list, and are given only where an element's atoms differ by 0.05 e or more.", "A Bader charge is not an oxidation state: in a salt it's usually smaller, and in an alloy it also counts how the atoms share the space.", "Our own script averages the atoms' charges, and gives any maximum of the density on a bond between two like atoms of a non-metal or metalloid to those atoms.", "The remaining notes are on the crystal's structure and ground state.", "The gap in r²SCAN+rVV10 is typically 20 to 30% too narrow, by our tests."], "values": {"mean_charges_e": {"Ga": 1.02, "Se": -0.71}, "charges_of_unlike_sites_e": {"Ga1": 0.74, "Ga2": 1.06, "Ga3": 1.07, "Se1": -0.71, "Se2": -0.7, "Se3": -0.68, "Se4": -0.73, "Se5": -0.72}, "mean_basin_volumes_Å3": {"Ga": 14.5, "Se": 32.4}}, "structure": {"cell": {"a": 13.298, "c": 16.694}, "sites": [["Ga", "6c", 0, 0, 0.0733], ["Ga", "18f", 0.0047, 0.4179, 0.7494], ["Ga", "18f", 0.0794, 0.1938, 0.2713], ["Se", "6c", 0, 0, 0.3306], ["Se", "9d", 0.5861, 0, 0], ["Se", "9e", 0.1749, 0, 0.5], ["Se", "18f", 0.0311, 0.465, 0.393], ["Se", "18f", 0.0557, 0.8648, 0.1311]], "relaxed_in": "r²SCAN+rVV10", "starting_structure": "a guess, made by putting other elements into another crystal's structure, and relaxing or resizing it with learned potentials"}, "ground_state": {"method": "r²SCAN+rVV10", "program": "our DFT code", "energy_above_hull_meV_per_atom": 3, "magnetic_order": "none"}, "run_times": {"this_property": ["Our DFT code, r²SCAN+rVV10 single point with Bader charges (34 atoms, 54 k-points): 49 s on 16 vCPUs (AMD EPYC)."]}}